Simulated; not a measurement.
{"material": "Zr2Si", "structure_type": "CuAl2 type", "space_group": "I4/mcm (140)", "method": "Plane-wave PAW DFT, on a perfect, fully ordered crystal. r²SCAN, PBEsol and RPBE each relaxed it at 0 K within its space group, and searched its primitive cell for a lower electronic or magnetic state. Each keeps its own lattice. The main method is r²SCAN, whose lattice and moments any further method takes, with no such search. Spin–orbit coupling is left out unless it's named. The values are thermal means at 295 K over the interpolated bands' Fermi surface, of both spins. ρλ is the resistivity times the mean free path if every state has the same path, and at equal specularity and reflection a lower one usually means that walls and grain boundaries cost less. Its mean is that of the mean conductivity. The ballistic conductance is per area of the named plane. Sheets are counted in the double-zone scheme where the space group sticks bands together. These values have no lab check of their own.", "conventional_cell_by_method": {"r²SCAN": {"a_A": 6.6291, "c_A": 5.2977}, "PBEsol": {"a_A": 6.5533, "c_A": 5.2675}, "RPBE": {"a_A": 6.6689, "c_A": 5.3421}}, "primitive_cell_in_r²SCAN": {"vectors_A": [[-3.3145, 3.3145, 2.6488], [3.3145, -3.3145, 2.6488], [3.3145, 3.3145, -2.6488]], "fractional_sites": [["Zr", 0.6576, 0.1576, 0.8152], ["Zr", 0.1576, 0.3424, 0.5], ["Zr", 0.8424, 0.6576, 0.5], ["Zr", 0.3424, 0.8424, 0.1848], ["Si", 0.25, 0.25, 0.0], ["Si", 0.75, 0.75, 0.0]]}, "by_method": {"r²SCAN": {"rho_lambda_1e-16_ohm_m2": {"along a": 28.6, "along c": 11.7, "mean": 19.3}, "ballistic_conductance_1e15_S_m2": {"(001)": 0.525, "(100)": 0.295, "(110)": 0.291, "(101)": 0.46, "(111)": 0.423, "mean over all planes": 0.389}, "area_of_both_spins_per_A2": 15.9, "mean_speed_1e5_m_s": 4.98, "states_per_eV_and_atom": 0.438}, "PBEsol": {"rho_lambda_1e-16_ohm_m2": {"along a": 24.7, "along c": 11.7, "mean": 18.0}, "ballistic_conductance_1e15_S_m2": {"(001)": 0.531, "(100)": 0.33, "(110)": 0.324, "(101)": 0.481, "(111)": 0.447, "mean over all planes": 0.416}, "area_of_both_spins_per_A2": 16.9, "mean_speed_1e5_m_s": 4.71, "states_per_eV_and_atom": 0.481}, "RPBE": {"rho_lambda_1e-16_ohm_m2": {"along a": 27.4, "along c": 11.1, "mean": 18.4}, "ballistic_conductance_1e15_S_m2": {"(001)": 0.551, "(100)": 0.309, "(110)": 0.302, "(101)": 0.484, "(111)": 0.444, "mean over all planes": 0.408}, "area_of_both_spins_per_A2": 16.6, "mean_speed_1e5_m_s": 4.56, "states_per_eV_and_atom": 0.516}, "r²SCAN with spin–orbit coupling": {"rho_lambda_1e-16_ohm_m2": {"along a": 28.6, "along c": 11.8, "mean": 19.4}, "ballistic_conductance_1e15_S_m2": {"(001)": 0.521, "(100)": 0.294, "(110)": 0.29, "(101)": 0.458, "(111)": 0.42, "mean over all planes": 0.387}, "area_of_both_spins_per_A2": 15.8, "mean_speed_1e5_m_s": 4.96, "states_per_eV_and_atom": 0.438}, "LAK": {"rho_lambda_1e-16_ohm_m2": {"along a": 30.0, "along c": 12.0, "mean": 20.0}, "ballistic_conductance_1e15_S_m2": {"(001)": 0.51, "(100)": 0.282, "(110)": 0.28, "(101)": 0.446, "(111)": 0.409, "mean over all planes": 0.376}, "area_of_both_spins_per_A2": 15.3, "mean_speed_1e5_m_s": 5.09, "states_per_eV_and_atom": 0.42}, "TASK": {"rho_lambda_1e-16_ohm_m2": {"along a": 30.1, "along c": 11.3, "mean": 19.4}, "ballistic_conductance_1e15_S_m2": {"(001)": 0.534, "(100)": 0.286, "(110)": 0.282, "(101)": 0.463, "(111)": 0.422, "mean over all planes": 0.387}, "area_of_both_spins_per_A2": 15.8, "mean_speed_1e5_m_s": 5.43, "states_per_eV_and_atom": 0.404}, "HSE06": {"rho_lambda_1e-16_ohm_m2": {"along a": 31.5, "along c": 11.8, "mean": 20.3}, "ballistic_conductance_1e15_S_m2": {"(001)": 0.51, "(100)": 0.27, "(110)": 0.27, "(101)": 0.444, "(111)": 0.405, "mean over all planes": 0.37}, "area_of_both_spins_per_A2": 15.1, "mean_speed_1e5_m_s": 5.7, "states_per_eV_and_atom": 0.37}}, "mean_rho_lambda": {"range_across_methods_as_percent_of_their_mean": 12.0, "over_copper's_in_the_same_functional": {"r²SCAN": 2.93, "PBEsol": 2.77, "RPBE": 2.65, "r²SCAN with spin–orbit coupling": 2.94, "LAK": 3.03, "TASK": 2.95, "HSE06": 3.08}}, "sheets_in_r²SCAN_at_0_K_with_at_least_1_percent_of_the_area": [{"copies": 2, "form": "open", "percent_of_the_area": 52.0, "mean_speed_1e5_m_s": 4.53}, {"copies": 1, "form": "closed, around holes", "percent_of_the_area": 16.0, "mean_speed_1e5_m_s": 5.91}, {"copies": 2, "form": "closed, around holes", "percent_of_the_area": 25.0, "mean_speed_1e5_m_s": 5.18}, {"copies": 2, "form": "closed, around holes", "percent_of_the_area": 5.9, "mean_speed_1e5_m_s": 5.42}], "percent_of_the_projected_states_within_0.1_eV_of_the_Fermi_level_in_r²SCAN": {"Zr s": 5, "Zr p": 4, "Zr d": 81, "Si s": 1, "Si p": 7, "Si d": 1}, "run_times": ["r²SCAN relaxation of the crystal, with a search for lower electronic states, in the DFT code (6 atoms): 308 s on 32 vCPUs (AMD EPYC).", "PBEsol relaxation of the crystal, with a search for lower electronic states, in the DFT code (6 atoms): 137 s on 32 vCPUs (AMD EPYC).", "RPBE relaxation of the crystal, with a search for lower electronic states, in the DFT code (6 atoms): 146 s on 32 vCPUs (AMD EPYC).", "r²SCAN Fermi surface, in the DFT code (6 atoms): 26 s on 16 vCPUs (AMD EPYC).", "PBEsol Fermi surface, in the DFT code (6 atoms): 15 s on 16 vCPUs (AMD EPYC).", "RPBE Fermi surface, in the DFT code (6 atoms): 19 s on 16 vCPUs (AMD EPYC).", "r²SCAN with spin–orbit coupling Fermi surface, in the DFT code (6 atoms): 40 s on 16 vCPUs (AMD EPYC).", "LAK Fermi surface, in the DFT code (6 atoms): 20 s on 16 vCPUs (AMD EPYC).", "TASK Fermi surface, in the DFT code (6 atoms): 16 s on 16 vCPUs (AMD EPYC).", "HSE06 Fermi surface, in the DFT code (6 atoms): 38 s on 16 vCPUs (AMD EPYC)."]}